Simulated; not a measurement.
{"step": "SiHN(CH3)2* → N(CH3)2* + SiH*", "face": "HfSi(210)", "method": "r²SCAN+rVV10 single points in two plane-wave PAW programs, our DFT code and VASP 6.6.1 (at 600 eV, mostly on its GW or hard potentials, with real-space projectors and from a rough start in RPBE), on a saddle and the minima on its two sides, as rev-vdW-DF2 made them from a learned potential's path. They share the slab of 48 atoms, the k-mesh and the smearing. Both values are without spin, so that they can be compared. rev-vdW-DF2 found no moment at the saddle, though r²SCAN may have a lower, magnetic state. The minima needn't be the lowest states of the reactants and products, and a star marks what is adsorbed. This tests the programs, and says nothing of the functional's own error.", "bonded": {"before": "N to 1 Hf; Si to 3 Hf and 1 Si; H to 1 Hf", "top": "N to 1 Hf; Si to 3 Hf and 1 Si; H to 1 Hf", "after": "N to 1 Hf; Si to 2 Hf and 1 Si; H to 1 Hf"}, "top_above_the_minimum_before_it_eV": {"our DFT code": 0.539, "VASP": 0.536, "difference": "0.003 eV, 0.6% of their mean size"}, "top_above_the_minimum_after_it_eV": {"our DFT code": 0.163, "VASP": 0.162, "difference": "0.001 eV, 0.6% of their mean size"}, "run_times": ["r²SCAN+rVV10 single point on a slab in our DFT code, with a search for lower electronic states, 3 runs (59 atoms): 143 to 209 s each on 16 vCPUs (AMD EPYC, Intel Xeon)."]}